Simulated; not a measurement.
{"material": "amorphous As₄₄Se₅₆", "family": "chalcogenide glasses", "design": {"Ge": 0, "As": 44, "Sb": 0, "Si": 0, "Ga": 0, "chalcogens": {"Se": 100}}, "nominal_atomic_percent": {"As": 44, "Se": 56.0}, "method": "One small cell of this glass, which a learned potential quenched from the melt. r²SCAN-D3 in the DFT code relaxed the atoms without spin, in a cell whose volume the potential had set, and HSE06 was run on the result. A gap lies between a cell's highest filled and lowest empty levels at Γ. The gap without tail states leaves about four orbitals per hundred atoms out of each band. The formation energy is from the elements' crystals, with no correction. The quench is many orders of magnitude faster than any real melt's, and the glass has no hydrogen or pores, so a deposited film may be denser or lighter. This composition may crystallise or unmix when it is really melted. In tests r²SCAN-D3 lowered the potential's resting cells by 20 to 75 meV/atom, so the potential's structures are approximate.", "check_against_measurements": "None of these values has been checked against measurements.", "atoms_in_the_cell": {"As": 36, "Se": 46}, "shows_crystalline_order": false, "formation_energy_ev_per_atom": -0.033, "r2scan_gap_ev": 1.437, "r2scan_gap_without_tail_states_ev": 1.714, "hse06_gap_ev": 1.911, "hse06_gap_without_tail_states_ev": 2.216, "relaxation": {"converged": true, "steps": 17, "energy_change_ev": -1.173, "largest_force_left_ev_per_angstrom": 0.045}, "structure_from_the_learned_potential": {"cubic_cell_side_angstrom": 13.523, "positions_angstrom": {"As": [[9.683, 6.071, 2.299], [5.434, 4.045, 9.93], [4.657, 4.726, 1.295], [7.79, 3.138, 3.037], [2.187, 12.877, 1.943], [7.45, 0.779, 0.785], [6.479, 0.541, 10.606], [11.044, 3.693, 4.677], [3.381, 2.563, 1.071], [4.823, 3.44, 6.771], [8.956, 6.084, 8.805], [12.936, 9.007, 5.675], [13.003, 0.304, 11.119], [6.352, 6.791, 5.986], [10.874, 11.996, 9.141], [4.726, 10.981, 0.973], [5.452, 3.926, 3.504], [9.769, 12.603, 2.801], [6.98, 10.308, 5.015], [11.722, 5.735, 5.935], [3.887, 7.611, 9.648], [4.233, 7.93, 3.083], [0.144, 9.013, 10.202], [1.524, 5.151, 10.731], [1.15, 8.315, 12.395], [0.019, 3.047, 13.314], [7.31, 12.551, 2.57], [1.147, 11.906, 5.323], [4.9, 11.094, 9.334], [2.661, 10.671, 8.229], [7.188, 0.434, 4.653], [7.543, 6.019, 11.869], [10.473, 0.976, 8.697], [8.442, 9.375, 8.099], [0.502, 9.561, 2.226], [0.004, 2.973, 7.818]], "Se": [[6.959, 7.121, 9.774], [4.216, 5.801, 6.511], [4.305, 1.831, 3.201], [1.226, 3.242, 1.897], [2.463, 12.813, 7.205], [8.549, 7.962, 12.94], [1.856, 2.955, 11.745], [3.567, 2.981, 8.792], [5.872, 2.549, 11.802], [10.329, 8.107, 8.905], [11.708, 4.572, 8.028], [13.287, 0.662, 13.482], [9.857, 0.841, 1.154], [12.3, 1.023, 7.122], [6.331, 12.3, 6.204], [3.756, 11.458, 3.136], [3.575, 6.16, 11.562], [8.575, 11.384, 9.466], [0.037, 6.175, 12.34], [2.678, 11.705, 13.431], [6.434, 6.971, 3.544], [1.733, 9.532, 5.254], [11.369, 12.087, 11.461], [4.254, 13.095, 10.485], [1.511, 7.639, 8.775], [12.507, 11.334, 6.221], [2.953, 5.97, 2.416], [4.414, 9.486, 11.079], [11.431, 2.071, 10.623], [10.523, 7.033, 0.24], [8.709, 4.327, 4.954], [0.582, 5.713, 5.506], [9.242, 9.987, 5.91], [5.51, 9.003, 6.454], [12.062, 8.812, 3.415], [0.885, 3.385, 5.582], [7.35, 12.738, 12.46], [8.26, 4.507, 1.128], [0.012, 11.914, 2.529], [9.459, 4.953, 10.866], [12.983, 9.535, 0.035], [1.294, 11.132, 10.148], [6.876, 3.431, 8.068], [11.61, 4.636, 2.532], [9.591, 0.287, 4.893], [4.582, 8.57, 0.79]]}}, "structure_relaxed_by_dft": {"cubic_cell_side_angstrom": 13.523, "positions_angstrom": {"As": [[9.635, 5.883, 2.345], [5.625, 3.992, 9.876], [4.761, 4.613, 1.442], [7.815, 2.878, 2.989], [2.17, 12.814, 1.569], [7.622, 0.633, 0.838], [6.627, 0.478, 10.612], [11.256, 3.46, 4.476], [3.473, 2.409, 1.213], [4.683, 3.382, 6.819], [8.789, 6.261, 9.198], [13.143, 9.431, 5.673], [12.803, 0.413, 11.049], [6.261, 6.774, 5.982], [10.857, 12.029, 9.032], [4.719, 10.885, 0.561], [5.582, 3.804, 3.652], [9.937, 12.319, 2.788], [6.866, 10.161, 4.991], [11.836, 5.536, 5.782], [3.853, 7.647, 9.556], [4.202, 7.866, 2.96], [0.123, 9.046, 10.199], [1.448, 5.135, 10.633], [1.059, 8.274, 12.397], [0.097, 3.074, 13.448], [7.413, 12.264, 2.461], [1.367, 12.384, 5.221], [4.842, 11.244, 9.373], [2.657, 10.908, 8.201], [7.23, 0.221, 4.47], [7.245, 6.248, 12.243], [10.217, 0.982, 8.703], [8.434, 9.291, 8.088], [0.542, 9.631, 2.063], [13.297, 3.069, 8.263]], "Se": [[6.99, 7.564, 10.173], [4.168, 5.788, 6.603], [4.378, 1.706, 3.347], [1.281, 3.002, 2.039], [2.566, 13.071, 7.23], [8.031, 8.002, 0.283], [1.871, 3.023, 11.842], [3.598, 3.042, 8.947], [6.208, 2.558, 11.726], [10.367, 8.133, 8.848], [11.924, 5.017, 8.135], [13.273, 0.669, 13.395], [10.022, 0.597, 1.172], [11.984, 1.458, 7.072], [6.196, 12.205, 6.031], [4.06, 11.671, 2.732], [3.506, 6.127, 11.431], [8.543, 11.427, 9.188], [13.346, 6.191, 12.104], [2.517, 11.421, 13.178], [6.398, 6.962, 3.55], [1.895, 10.01, 5.077], [11.373, 12.044, 11.371], [4.339, 13.223, 10.563], [1.511, 7.735, 8.765], [12.655, 11.782, 5.985], [2.975, 5.857, 2.448], [4.189, 9.545, 11.019], [10.958, 1.996, 10.708], [10.252, 7.361, 0.571], [8.916, 3.957, 4.858], [0.667, 5.452, 5.479], [9.097, 9.574, 5.804], [5.357, 8.965, 6.452], [12.321, 8.781, 3.473], [1.116, 3.261, 6.196], [7.559, 12.716, 12.437], [8.488, 4.183, 1.039], [0.064, 11.956, 2.413], [9.286, 5.331, 11.376], [12.824, 9.437, 13.522], [0.975, 11.299, 9.841], [6.854, 3.233, 7.894], [11.807, 4.889, 2.552], [9.592, 13.457, 4.9], [4.673, 8.428, 0.684]]}}, "run_times": ["a learned potential's quench at 0.5 K/ps in LAMMPS, 4 melts to a run, 4 runs (400 atoms): 6,730 to 6,791 s each on 4 vCPUs (AMD EPYC).", "a learned potential's quench of 6 small cells in LAMMPS (82 atoms): 247 s on 4 vCPUs (AMD EPYC).", "r²SCAN-D3 relaxation, 6 runs (81 to 82 atoms): 128 to 366 s each on 16 vCPUs (AMD EPYC, Intel Xeon).", "r²SCAN-D3 single point, 6 runs (81 to 82 atoms): 9 to 23 s each on 16 vCPUs (AMD EPYC, Intel Xeon).", "HSE06 single point, 6 runs (81 to 82 atoms): 33 to 43 s each on 16 vCPUs (AMD EPYC)."]}